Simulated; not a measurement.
{"reaction": "Rh(acac) + SiH2Cl2 → RhH(SiHCl2)(acac)", "what": "Oxidative addition in the gas: the metal inserts into the Si–H bond of SiH2Cl2.", "abbreviations": {"acac": "acetylacetonate, C5H7O2"}, "about": "One reaction of two uncharged molecules in the gas. The first is a precursor for atomic layer or chemical vapour deposition, a fragment of one or the product of its earlier exchanges, and the other a co-reactant, etchant, by-product or radical that it may meet. Such reactions run where doses overlap, and are only analogues of those on a surface. The reaction was listed by rule, so the same pair may react faster in another way, and its molecules may never have been made. Each is taken as a monomer, though some, such as BH3 and many of Al's, dimerise. Formulas show which atoms are joined, and no multiple bonds.", "method": {"program": "PySCF 2.15.1, in Gaussian basis sets with density fitting. Elements beyond Kr have scalar-relativistic core potentials, and lighter ones no relativity.", "search": "The learned potential OrbMol-v2 searched each molecule's shapes, conformers and spins. It sought the path from random guesses with the bonds half made, and by drawing the free molecules together, and followed each saddle down on both sides. Isomers of one complex are taken to interconvert freely.", "structures": "The lowest few forms of each molecule and the lowest path's saddles were relaxed in ωB97X-D3(BJ), in def2-TZVP with def2-SVP on C and H. So were that path's intermediates, and the reactants' complex and the deepest one where the potential binds them by over 34 kJ/mol, in one whole spin. That functional also gave the harmonic vibrations (by finite differences), the dipoles, the Mayer bond orders and the Hirshfeld charges, whose free atoms are spherical, spin-restricted Hartree–Fock ones.", "energies": "Single points on those structures in def2-TZVPD, with no counterpoise correction. ωB97M-V is the main method, and each molecule has the spin that is lowest in it. Open shells are unrestricted, and so is a singlet saddle, pair's complex or molecule with a partly filled d shell, where ωB97X-D3(BJ) finds that lower. Those states were tested for stability only in that functional, from which the others start. The d⁰ molecules of Cr, Ru and Os were tested too, unless a doubt says otherwise, but are taken as open shells only where all four functionals prefer that by 8 kJ/mol or more, since exact exchange favours it. Other singlet molecules are restricted and untested. r²SCAN has no exact exchange, and usually puts barriers too low. Spin–orbit coupling is left out, but for the levels of free O, OH and halogen atoms, which are from separate first-order PBE0 runs in our DFT code.", "thermal_terms": "Ideal gases at 1 bar, of rigid rotors with unscaled harmonic vibrations, each in one conformer. The entropy of modes under about 100 cm⁻¹ is damped by Grimme's formula. All the methods share these terms.", "rates": "Transition-state theory from the free reactants over each saddle, with Eckart's tunnelling. That is in series with their meeting, as hard spheres 5 Å across, and with the products' parting, by detailed balance with such a meeting (or for a single product, with its falling apart at kT/h). They're forward rates, in the limit of high pressure, with any complex in a steady state. An error of 10 kJ/mol changes one eightfold at 300 °C. The shared entropies' error can be tenfold too, and isn't in the spread."}, "known_errors": ["Against measurements on small molecules, ωB97M-V missed three of our five marks. Its reaction enthalpies are off by 7 kJ/mol on average (8%) in 27 cases with no transition metal, which passed, and by 20 (24%) in 14 with one, which missed. Its 16 rates of abstraction are off threefold on average, which passed. Its 12 other rates are off twentyfold, and their changes between like cases by 106%, which missed. The worst are its only two of transition metals: Ti(NMe2)4 with NH3 is ten million times too slow, for no known reason, and Fe(CO)4 with H2, which changes spin, 20,000 times too fast. Its 20 activation energies are off by 7 kJ/mol (42%), which missed. In that order CCSD(T), which lacks that Ti case, is off by 6%, 16%, elevenfold, eightfold and 21%. Four more cases have no calculated rate. Nearly all the rates are of silanes and germanes, and none is of Mo, W, Ru, Rh or Ir, nor of an exchange between centres, a silylation, an addition to an oxo or a transfer of O.", "In 47 random cases with a rate, most of them small, a separate search from other random starts gave one over ten times higher in 1 (2%), by 300,000 times, and over ten times lower in 2.", "DFT refines only the potential's lowest saddle for a stage, unless that fails. "], "molecules": {"Rh(acac)": {"spin": "triplet", "other_spins_over_it_kJ_mol": {"singlet, as one determinant that mixes spins (⟨S²⟩ is 0.48 in ωB97M-V), so the pure spin's gap can be twice this": {"ωB97M-V": 2.5, "PW6B95-D3(BJ)": -4.1, "PBE0-D3(BJ)": 1.7, "r²SCAN-D4": -6.0}}, "charges_e": ["Rh +0.36"], "dipole_D": 0.15, "symmetry_number": 2}, "SiH2Cl2": {"spin": "singlet", "reacting_bonds": ["Si–H 1.47 Å, order 0.94"], "charges_e": ["Si +0.35"], "dipole_D": 1.23, "symmetry_number": 2}, "RhH(SiHCl2)(acac)": {"spin": "singlet", "reacting_bonds": ["Rh–Si 2.16 Å, order 1.02", "Rh–H 1.60 Å, order 0.58"], "charges_e": ["Rh +0.21"], "dipole_D": 2.33, "symmetry_number": 1}}, "the_parted_bond_in_the_product": "Si–H 1.83 Å, order 0.39", "reaction_enthalpy_at_298_K_kJ_mol": {"ωB97M-V": -194.8, "PW6B95-D3(BJ)": -210.2, "PBE0-D3(BJ)": -214.9, "r²SCAN-D4": -256.3, "range": "61.5 kJ/mol, 28% of their mean size", "signs": "agree"}, "of_which_zero_point_kJ_mol": 6.2, "reaction_entropy_at_298_K_J_mol_K": -188.5, "ωB97M-V_reaction_free_energy_at_1_bar_kJ_mol": {"100 °C": -123.8, "200 °C": -104.0, "300 °C": -84.4, "400 °C": -64.9}, "paths": [{"whole_spin": "singlet", "tries": 96, "path": "The lowest found. A lower one may exist.", "stages": [{"no_barrier": "On the potential the free reactants can fall together into an intermediate with both the old and the new bonds with no barrier. ωB97X-D3(BJ) single points at 24 places on that approach, from +3 to -221 kJ/mol over those molecules in their lowest spins, show none over 4 kJ/mol, though one between two of them wouldn't show, and that functional and basis tend to bind more than ωB97M-V does."}, {"saddle_between": "an intermediate with both the old and the new bonds and the product, by descents on the potential, whose saddle is like this one", "imaginary_mode_cm-1": "56i", "enthalpy_over_the_free_reactants_at_298_K_kJ_mol": {"ωB97M-V": -177.1, "PW6B95-D3(BJ)": -194.7, "PBE0-D3(BJ)": -197.7, "r²SCAN-D4": -236.9, "range": "59.8 kJ/mol, 30% of their mean size", "signs": "agree"}, "of_which_zero_point_kJ_mol": 7.2, "entropy_at_298_K_J_mol_K": -205.7, "parting": ["Si–H 1.63 Å, order 0.57"], "forming": ["Rh–Si 2.22 Å, order 0.85", "Rh–H 1.66 Å, order 0.40"], "other_bonds_between_the_two": ["Rh–Cl 2.44 Å, order 0.40"], "charge_on_the_first_reactants_atoms_e": -0.03, "structure_Å": "Rh 0.00 0.00 0.00; C -3.31 2.68 0.38; H -2.73 3.57 0.65; H -4.13 2.96 -0.28; H -3.72 2.27 1.32; C -2.39 1.65 -0.24; O -1.41 1.32 0.50; C -2.67 1.16 -1.52; H -3.56 1.54 -2.02; C -1.91 0.20 -2.21; C -2.33 -0.24 -3.59; H -2.48 -1.33 -3.59; H -3.25 0.25 -3.92; H -1.52 -0.02 -4.30; O -0.85 -0.36 -1.77; Cl 1.75 -1.60 -0.58; Si 1.74 -0.56 1.25; H 0.50 0.46 1.51; H 3.01 0.17 1.37; Cl 1.67 -1.89 2.79"}]}, {"whole_spin": "triplet", "tries": 88, "path": "The lowest found. A lower one may exist.", "stages": [{"no_barrier": "On the potential the free reactants can fall together into the product with no barrier. ωB97X-D3(BJ) single points at 16 places on that approach, from -29 to -128 kJ/mol over those molecules in their lowest spins, show none over 4 kJ/mol, though one between two of them wouldn't show, and that functional and basis tend to bind more than ωB97M-V does."}], "lowest_complexes_found": [{"what": "the reactants' complex", "enthalpy_over_the_free_reactants_at_298_K_kJ_mol": {"ωB97M-V": -70.5, "PW6B95-D3(BJ)": -85.0, "PBE0-D3(BJ)": -88.0, "r²SCAN-D4": -121.2, "range": "50.7 kJ/mol, 56% of their mean size", "signs": "agree"}, "entropy_at_298_K_J_mol_K": -167.3, "parting": ["Si–H 1.47 Å, order 0.96"], "forming": ["Rh–Si 2.31 Å, order 0.70", "Rh–H 3.26 Å, order 0.00"], "other_bonds_between_the_two": ["Rh–Cl 2.57 Å, order 0.37", "Rh–Cl 2.43 Å, order 0.52"], "charge_on_the_first_reactants_atoms_e": 0.06, "spin_on_them": 1.88}]}], "rates": {"whole_spin": "triplet", "no_saddle": "The methods enter only by the reaction's free energy, so their agreement says nothing of the rate's error.", "°C": [100, 200, 300, 400], "log10_rate_constant_cm3_per_molecule_and_s": {"hard spheres": [-9.6, -9.5, -9.5, -9.4]}, "ωB97M-V_log10_chance_per_collision": [0.0, 0.0, 0.0, 0.0], "ωB97M-V_limited_at_300_°C_by": "the reactants' meeting, so this is only a ceiling, and the need to line up can make the real rate far lower"}, "doubts": ["A single product has to lose its energy in collisions, so at a reactor's low pressure the rate can be far lower, or the product may fall apart in another way.", "Some of these results are doubtful; see the notes after them."], "notes_on_the_results": {"doubts": ["Rh(acac) is lower as a singlet in PW6B95-D3(BJ) (4 kJ/mol) and r²SCAN-D4 (6 kJ/mol), but every method's values are for the triplet.", "The rate is the triplet path's, which the products in their lowest spins can reach only by a change of spin. That crossing wasn't calculated, and can make it far slower, unless they can first form in that spin at little cost.", "In the product the parted bond is only 0.36 Å longer than it was, so some of it remains, as a bridge or as in a σ complex."]}, "run_times": ["search over shapes, conformers and spins, with the learned potential OrbMol-v2, 3 runs (5 to 20 atoms): 13 to 96 s each on 4 vCPUs (Intel Xeon).", "ωB97X-D3(BJ) relaxations and vibrations, and single points in four functionals, in PySCF (15 atoms): 2,084 s on 8 vCPUs (AMD EPYC).", "ωB97X-D3(BJ) relaxations and vibrations, and single points in four functionals, in PySCF (5 atoms): 66 s on 4 vCPUs (AMD EPYC).", "ωB97X-D3(BJ) relaxations and vibrations, and single points in four functionals, in PySCF (20 atoms): 3,531 s on 16 vCPUs (AMD EPYC).", "search for a reaction's path, with the learned potential OrbMol-v2, 2 runs (20 atoms): 277 to 614 s each on 16 vCPUs (AMD EPYC, Intel Xeon).", "ωB97X-D3(BJ) single points along a path, in PySCF, 2 runs (20 atoms): 2,363 to 4,421 s each on 16 vCPUs (AMD EPYC).", "ωB97X-D3(BJ) saddle search and vibrations, and single points in four functionals, in PySCF (20 atoms): 1,413 s on 16 vCPUs (Intel Xeon).", "ωB97X-D3(BJ) relaxation of a complex, its vibrations, and single points in four functionals, in PySCF (20 atoms): 2,355 s on 16 vCPUs (AMD EPYC)."]}